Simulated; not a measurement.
{"series": "Vacancies, alone or with a guest, diffusing along the coincidence interface of C54 TiSi2(001) with bcc Ta(110)", "what_changes": "the moving element", "about": "These values are gathered from the members' own records, and the series may have further members that aren't given here. A pair of members is compared in the methods that have both. The methods disagree on it if two put it in opposite orders, each by more than any stated margin, and it's otherwise too close to tell if one is within that margin. Signs are counted likewise. A percentage is null where the mean size is within the margin. Agreement between methods doesn't show that they're right.", "quantities": [{"quantity": "migration barrier in the easiest direction, in eV", "methods_and_checks": ["r²SCAN forms and saddles in the DFT code, from a learned potential's search, with the other methods as single points on those structures, scaled to their own lattices. They're at 0 K, with one defect in a small periodic cell. Each migration barrier counts from the lowest state in its own cell, so an interface that binds the mover can have a higher one than the crystal and still carry more. A migration barrier leaves out the cost of forming the defect. Antisites weren't sought beside a guest, while one of the host's own defects stands for any small group that was found with that atom less or more. Guests weren't tried inside the liner or cap. This sort missed its lab check, of activation energies along wires' interfaces. Differences between liners or caps were off by 0.39 eV, or 128% of their measured size. Real liners and caps are often amorphous, and ours are crystals."], "members": [{"member": "the Si vacancy", "r²SCAN": 1.78, "PBEsol": 1.92, "RPBE": 1.65}, {"member": "S in place of Si, with one Si vacancy", "r²SCAN": 2.86, "PBEsol": 2.84, "RPBE": 2.53}, {"member": "the Ti vacancy", "note": "For the Ti vacancy, at the interface: in this narrow cell it can travel through its periodic image, by a closed row of displaced atoms or by leaving a part of itself behind, which is no lone defect's route. Such forms, and the hops whose proposed paths do so, were set aside. For the Ti vacancy, at the interface: its highest hop along [110] moves 5 atoms at once, by 9.2 Å in all, in a cell only 8.2 Å wide, so its barrier may depend on that width.", "r²SCAN": 2.54, "PBEsol": 2.69, "RPBE": 2.36}], "agreement": {"margin": 0.05, "all methods": {"on_each_member's_sign": {"agree": 3, "disagree": 0}, "on_each_pair's_order": {"agree": 3, "disagree": 0}}, "PBEsol against r²SCAN": {"on_each_member's_sign": {"agree": 3, "disagree": 0}, "on_each_pair's_order": {"agree": 3, "disagree": 0}, "mean_difference": 0.09, "mean_absolute_difference_as_percent_of_the_mean_size": 4.3, "mean_absolute_difference_in_changes_between_members_as_percent_of_their_mean_size": 15.7}, "RPBE against r²SCAN": {"on_each_member's_sign": {"agree": 3, "disagree": 0}, "on_each_pair's_order": {"agree": 3, "disagree": 0}, "mean_difference": -0.213, "mean_absolute_difference_as_percent_of_the_mean_size": 8.9, "mean_absolute_difference_in_changes_between_members_as_percent_of_their_mean_size": 18.5}}}, {"quantity": "segregation energy of the lowest state, in eV (negative where it's bound)", "methods_and_checks": ["r²SCAN forms and saddles in the DFT code, from a learned potential's search, with the other methods as single points on those structures, scaled to their own lattices. They're at 0 K, with one defect in a small periodic cell. Each migration barrier counts from the lowest state in its own cell, so an interface that binds the mover can have a higher one than the crystal and still carry more. A migration barrier leaves out the cost of forming the defect. Antisites weren't sought beside a guest, while one of the host's own defects stands for any small group that was found with that atom less or more. Guests weren't tried inside the liner or cap. This sort missed its lab check, of activation energies along wires' interfaces. Differences between liners or caps were off by 0.39 eV, or 128% of their measured size. Real liners and caps are often amorphous, and ours are crystals. "], "members": [{"member": "the Si vacancy", "r²SCAN": -2.0, "PBEsol": -2.07, "RPBE": -1.82}, {"member": "S in place of Si, with one Si vacancy", "r²SCAN": -2.22, "PBEsol": -2.12, "RPBE": -1.95}, {"member": "the Ti vacancy", "note": "For the Ti vacancy, at the interface: in this narrow cell it can travel through its periodic image, by a closed row of displaced atoms or by leaving a part of itself behind, which is no lone defect's route. Such forms, and the hops whose proposed paths do so, were set aside. For the Ti vacancy, at the interface: its highest hop along [110] moves 5 atoms at once, by 9.2 Å in all, in a cell only 8.2 Å wide, so its barrier may depend on that width.", "r²SCAN": -2.38, "PBEsol": -2.3, "RPBE": -2.16}], "agreement": {"margin": 0.05, "all methods": {"on_each_member's_sign": {"agree": 3, "disagree": 0}, "on_each_pair's_order": {"agree": 2, "disagree": 0, "too_close_to_tell": 1}}, "PBEsol against r²SCAN": {"on_each_member's_sign": {"agree": 3, "disagree": 0}, "on_each_pair's_order": {"agree": 2, "disagree": 0, "too_close_to_tell": 1}, "mean_difference": 0.0367, "mean_absolute_difference_as_percent_of_the_mean_size": 3.8, "mean_absolute_difference_in_changes_between_members_as_percent_of_their_mean_size": 44.7}, "RPBE against r²SCAN": {"on_each_member's_sign": {"agree": 3, "disagree": 0}, "on_each_pair's_order": {"agree": 3, "disagree": 0}, "mean_difference": 0.223, "mean_absolute_difference_as_percent_of_the_mean_size": 10.2, "mean_absolute_difference_in_changes_between_members_as_percent_of_their_mean_size": 23.7}}}, {"quantity": "migration barrier in the easiest direction less the perfect crystal's, in eV", "methods_and_checks": ["r²SCAN forms and saddles in the DFT code, from a learned potential's search, with the other methods as single points on those structures, scaled to their own lattices. They're at 0 K, with one defect in a small periodic cell. Each migration barrier counts from the lowest state in its own cell, so an interface that binds the mover can have a higher one than the crystal and still carry more. A migration barrier leaves out the cost of forming the defect. Antisites weren't sought beside a guest, while one of the host's own defects stands for any small group that was found with that atom less or more. Guests weren't tried inside the liner or cap. This sort missed its lab check, of activation energies along wires' interfaces. Differences between liners or caps were off by 0.39 eV, or 128% of their measured size. Real liners and caps are often amorphous, and ours are crystals."], "members": [{"member": "the Si vacancy", "r²SCAN": 1.39, "PBEsol": 1.44, "RPBE": 1.24}, {"member": "S in place of Si, with one Si vacancy", "r²SCAN": 1.97, "PBEsol": 1.85, "RPBE": 1.64}, {"member": "the Ti vacancy", "note": "For the Ti vacancy, at the interface: in this narrow cell it can travel through its periodic image, by a closed row of displaced atoms or by leaving a part of itself behind, which is no lone defect's route. Such forms, and the hops whose proposed paths do so, were set aside. For the Ti vacancy, at the interface: its highest hop along [110] moves 5 atoms at once, by 9.2 Å in all, in a cell only 8.2 Å wide, so its barrier may depend on that width.", "r²SCAN": -1.31, "PBEsol": -1.15, "RPBE": -1.21}], "agreement": {"margin": 0.05, "all methods": {"on_each_member's_sign": {"agree": 3, "disagree": 0}, "on_each_pair's_order": {"agree": 3, "disagree": 0}}, "PBEsol against r²SCAN": {"on_each_member's_sign": {"agree": 3, "disagree": 0}, "on_each_pair's_order": {"agree": 3, "disagree": 0}, "mean_difference": 0.03, "mean_absolute_difference_as_percent_of_the_mean_size": 7.1, "mean_absolute_difference_in_changes_between_members_as_percent_of_their_mean_size": 8.5}, "RPBE against r²SCAN": {"on_each_member's_sign": {"agree": 3, "disagree": 0}, "on_each_pair's_order": {"agree": 3, "disagree": 0}, "mean_difference": -0.127, "mean_absolute_difference_as_percent_of_the_mean_size": 12.4, "mean_absolute_difference_in_changes_between_members_as_percent_of_their_mean_size": 13.1}}}, {"quantity": "activation energy of that mover's dilute flux in the easiest direction less the perfect crystal's, in eV (with the segregation energy counted)", "methods_and_checks": ["r²SCAN forms and saddles in the DFT code, from a learned potential's search, with the other methods as single points on those structures, scaled to their own lattices. They're at 0 K, with one defect in a small periodic cell. Each migration barrier counts from the lowest state in its own cell, so an interface that binds the mover can have a higher one than the crystal and still carry more. A migration barrier leaves out the cost of forming the defect. Antisites weren't sought beside a guest, while one of the host's own defects stands for any small group that was found with that atom less or more. Guests weren't tried inside the liner or cap. This sort missed its lab check, of activation energies along wires' interfaces. Differences between liners or caps were off by 0.39 eV, or 128% of their measured size. Real liners and caps are often amorphous, and ours are crystals. "], "members": [{"member": "the Si vacancy", "r²SCAN": -0.61, "PBEsol": -0.63, "RPBE": -0.57}, {"member": "S in place of Si, with one Si vacancy", "r²SCAN": -0.25, "PBEsol": -0.28, "RPBE": -0.3}, {"member": "the Ti vacancy", "note": "For the Ti vacancy, at the interface: in this narrow cell it can travel through its periodic image, by a closed row of displaced atoms or by leaving a part of itself behind, which is no lone defect's route. Such forms, and the hops whose proposed paths do so, were set aside. For the Ti vacancy, at the interface: its highest hop along [110] moves 5 atoms at once, by 9.2 Å in all, in a cell only 8.2 Å wide, so its barrier may depend on that width.", "r²SCAN": -3.68, "PBEsol": -3.45, "RPBE": -3.37}], "agreement": {"margin": 0.05, "all methods": {"on_each_member's_sign": {"agree": 3, "disagree": 0}, "on_each_pair's_order": {"agree": 3, "disagree": 0}}, "PBEsol against r²SCAN": {"on_each_member's_sign": {"agree": 3, "disagree": 0}, "on_each_pair's_order": {"agree": 3, "disagree": 0}, "mean_difference": 0.06, "mean_absolute_difference_as_percent_of_the_mean_size": 6.2, "mean_absolute_difference_in_changes_between_members_as_percent_of_their_mean_size": 7.6}, "RPBE against r²SCAN": {"on_each_member's_sign": {"agree": 3, "disagree": 0}, "on_each_pair's_order": {"agree": 3, "disagree": 0}, "mean_difference": 0.1, "mean_absolute_difference_as_percent_of_the_mean_size": 8.8, "mean_absolute_difference_in_changes_between_members_as_percent_of_their_mean_size": 10.5}}}]}